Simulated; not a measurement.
{"material": "P4/mbm Ta₃B₂(100) on Pnma LaAsTe(001)", "family": "metals on semiconductors and insulators", "design": {"substrate": "LaAsTe", "film": "Ta3B2", "fit": 1}, "method": "One abrupt interface between two stoichiometric slabs in vacuum, at 0 K, with the film strained to the substrate. Indices are on the axes of each space group's standard setting. Each crystal was relaxed beforehand in r²SCAN+rVV10 in VASP. The learned potential PET-MAD ranked its faces and endings, and with D3 chose the arrangement, and but for magnetic metals and some other magnets set the film's thinning and inner displacements and each slab's far face, which DFT holds as they are. r²SCAN+rVV10 in our DFT code (PAW, 480 eV, dipole correction) relaxed up to 6 Å on each side of the interface, and the same atoms of each slab alone, for up to three pairs of endings. The values are those of the pair with the highest work of separation less the cost of its two cuts, which is the potential's less what the bare slabs gain in DFT. Band edges are those of the unstrained bulk crystals in HSE06, plus any spin–orbit shift from r²SCAN in VASP, lined up by the atoms' potentials in each slab's middle, and followed to the interface along any field there.", "check_against_measurements": {"summary": "The barriers were compared with published measurements on 249 pairs, whatever face was measured and with a pair's two barriers related by its measured gap, and were 0.45 eV off for electrons and 0.53 for holes (root mean square), with the largest misses on wide gaps. Their differences between two substrates under one metal beat predicting none, though for electrons only narrowly without the gaps of over 5 eV, but those between two metals on one substrate didn't: they were 0.44 eV off against 0.38, though 70% of those measured at 0.2 eV or more had the right sign. The works were compared with those of 62 pairs, mostly from liquid drops on ceramics or glass and then raised by 28% (the median by which the solid metals' calculated surface energies exceed their liquids' measured surface tensions), and were 0.76 J/m² too high on average, most of all on nitrides, SiC and diamond, and their differences were worse than predicting none (1.04 against 0.54 J/m²). The dipole is unchecked. Where two metals' barriers were calculated to differ by 0.65 eV or more, the measured difference was typically a third of that, so a ranking of metals is the calculation's, and may not hold in real contacts. The 25 electron barriers that were calculated at 0.6 eV or less, with 1.5 eV or more for holes, were 0.5 eV too low on average. About a fifth of the library was added after this comparison: most of its magnets, ordered alloys and semimetals, every crystal of over 24 atoms, and those with Pr, Nd or a noble gas. Eleven electron barriers with those metals, seven of them Cr's, were then 0.77 eV off, or 0.43 without Cr on BN, which was 2.2 eV too low. Three more were stopped unfinished.", "properties": {"electron barrier": {"bar": "missed, with an error in a change of substrate of 0.63 eV, against a bar of 0.40 and 1.31 for predicting no change", "least_change_taken_as_resolved": "0.65 eV"}, "hole barrier": {"bar": "missed, with an error in a change of substrate of 0.80 eV, against a bar of 0.40 and 1.71 for predicting no change", "least_change_taken_as_resolved": "0.8 eV"}}, "failed": {"a barrier's change between two metals on one substrate": "an error of 0.44 eV, against a bar of 0.40 and 0.38 for predicting no change", "work of separation": "an error in a change of 1.04 J/m², against a bar of 0.45 and 0.54 for predicting no change"}}, "known_limit": "Against measurements of liquid metals on crystals with a gap, this method's works of separation did worse than predicting no change. They are those of ideal, clean faces, and can be many times the measured ones, above all on diamond, SiC and nitrides.", "warnings": ["Spin–orbit coupling may close or invert LaAsTe's gap, which these edges don't allow for, so they may be out by a few tenths of an eV.", "Nothing tests how far the two crystals would react in time, or whether this interface could be grown. Other faces, endings or oxygen contents can give very different values."], "caution": "Some of these results are doubtful; see the notes after them.", "substrate": {"formula": "LaAsTe", "space_group": "Pnma", "lattice_lengths_A": [7.898, 4.183, 10.36], "face": "(001)", "cells_in_the_ending": 1, "outer_planes_before_relaxing": "LaTe, As at 1.2 Å, As at 2.0 Å", "on_the_relaxed_bare_face": "each element's outermost atom lies at a depth of 0.0 Å for Te, 0.5 Å for La and 1.1 Å for As", "hse06_gap_eV": 0.46, "r2scan_rvv10_gap_without_spin_orbit_coupling_eV": 0.27, "spin_orbit_coupling_included": true, "bare_ionisation_energy_eV": 4.2, "bare_electron_affinity_eV": 3.74}, "film": {"formula": "Ta3B2", "space_group": "P4/mbm", "lattice_lengths_A": [6.169, 6.169, 3.28], "face": "(100)", "cells_in_the_ending": 1, "outer_planes_before_relaxing": "Ta, B at 0.7 Å, Ta at 1.1 Å, Ta at 2.0 Å", "on_the_relaxed_bare_face": "each element's outermost atom lies at a depth of 0.0 Å for Ta and 0.8 Å for B", "note": "The lattice lengths are the unstrained crystal's, and the bare levels the strained film's.", "bare_work_function_eV": 3.59}, "fit": "5 cells of Ta₃B₂(100) on 3 of LaAsTe(001), with [01-2] along [1-10], in 99.1 Å² and 190 atoms; the film is strained by −0.3% and −1.7% in the plane and +0.5% along its normal", "values": {"electron_barrier_eV": -0.14, "hole_barrier_eV": 0.59, "work_of_separation_J_per_m2": 2.46, "shortest_distance_across_A": 2.16, "interface_dipole_eV": -0.02}, "standard_errors": {"electron_barrier_eV": 0.2, "hole_barrier_eV": 0.2, "interface_dipole_eV": 0.2}, "definitions": {"electron_barrier_eV": "The substrate's conduction edge less the Fermi level.", "hole_barrier_eV": "The Fermi level less the substrate's valence edge.", "work_of_separation_J_per_m2": "The energy to part the interface into two relaxed slabs, with the film still strained.", "shortest_distance_across_A": "The shortest distance between an atom of the substrate and one of the film.", "interface_dipole_eV": "How far joining raises the film's levels against the substrate's, from where a common vacuum level puts them.", "standard_errors": "Rough allowances for tied endings, a field in a slab, charge in r²SCAN's bands or a semimetal's gap on the k-mesh. They aren't statistical, and leave out the method's own error."}, "search": ["the learned potential PET-MAD, with D3's dispersion, relaxed 48 placings of 3 pairs of endings, and has a work of separation of 2.27 J/m² for this one", "LaAsTe ends, before relaxing and in one cell of its face, in LaTe, As at 1.2 Å, As at 2.0 Å", "Ta₃B₂ ends, before relaxing and in one cell of its face, in Ta, B at 0.7 Å, Ta at 1.1 Å, Ta at 2.0 Å"], "other_endings": ["in the same DFT with Ta₃B₂ ending in Ta, B at 0.4 Å, Ta at 1.1 Å, B at 1.8 Å, which ranks 0.20 J/m² behind: electron barrier −0.10 eV, hole barrier 0.56 eV, dipole +0.58 eV and work of separation 1.98 J/m², with a bare work function of 4.22 eV for Ta₃B₂ and Ta–As nearest across (its joined cell's furthest atom, of As, moved 2.33 Å; less sure, for charge in r²SCAN's own bands, a negative barrier and a rearranged joined cell)", "in the same DFT with Ta₃B₂ ending in B, Ta at 0.4 Å, Ta at 1.3 Å, B at 1.7 Å, which ranks 0.74 J/m² behind: electron barrier −0.18 eV, hole barrier 0.64 eV, dipole +1.07 eV and work of separation 1.71 J/m², with a bare work function of 4.63 eV for Ta₃B₂ and B–Te nearest across (its joined cell's furthest atom, of As, moved 1.47 Å; less sure, for charge in r²SCAN's own bands, a negative barrier and a rearranged joined cell)"], "bonding": "shortest distance across 2.16 Å (B–As, the film's atom first); contacts within 1.17 times their covalent radii and 0.7 Å of both atoms' shortest: B–As 1.0 per nm² at 2.16 Å, B–Te 1.0 per nm² at 2.33 Å, Ta–As 8.1 per nm² at 2.55–2.87 Å, Ta–Te 8.1 per nm² at 2.71–2.97 Å, B–La 1.0 per nm² at 2.77 Å, Ta–La 4.0 per nm² at 3.10–3.41 Å", "structure": {"cell_A": [[4.183, 7.898, 0.0], [-8.367, 7.898, 0.0], [0.0, 0.0, 51.2]], "symbols": "La Te As As Te La La Te As As Te La La Te As As Te La La Te As As Te La La Te As As Te La La Te As As Te La La Te As As Te La La Te As As Te La La Te As As Te La La Te As As Te La La Te As As Te La La Te As As Te La La Te As As Te La La Te As As Te La La Te As As Te La B Ta Ta B Ta B Ta Ta B Ta B Ta Ta B Ta B Ta Ta B Ta B Ta Ta B Ta B Ta Ta B Ta B Ta Ta B Ta B Ta Ta B Ta B Ta Ta B Ta B Ta Ta B Ta B Ta Ta B Ta B Ta Ta B Ta B Ta Ta B Ta B Ta Ta B Ta B Ta Ta B Ta B Ta Ta B Ta B Ta Ta B Ta B Ta Ta B Ta B Ta Ta B Ta B Ta Ta B Ta", "substrate_atoms": 90, "positions_from_the_learned_potential_A": [[-5.22, 5.45, 7.33], [-3.14, 11.15, 6.74], [-1.05, 8.5, 7.96], [-7.32, 7.23, 8.87], [-1.04, 12.43, 10.27], [-3.14, 10.03, 10.02], [-3.14, 14.03, 12.09], [-1.05, 8.63, 12.14], [-3.14, 11.15, 13.3], [-1.05, 12.55, 14.1], [-7.32, 7.17, 15.26], [-1.05, 9.66, 15.32], [-5.23, 5.71, 17.27], [-3.14, 11.12, 17.32], [-1.05, 8.6, 18.48], [-7.32, 7.2, 19.28], [-1.05, 12.58, 20.44], [-3.14, 10.08, 20.5], [-3.14, 14.03, 22.45], [-1.05, 8.63, 22.5], [-3.14, 11.15, 23.66], [-1.05, 12.55, 24.46], [-7.32, 7.17, 25.62], [-1.05, 9.66, 25.68], [-5.18, 5.52, 27.48], [-3.15, 11.06, 27.85], [-1.71, 7.78, 30.85], [-6.28, 6.87, 31.59], [-1.19, 11.42, 31.27], [-4.42, 9.26, 31.29], [-5.22, 13.35, 7.33], [1.05, 3.26, 6.74], [-5.23, 8.5, 7.96], [1.05, 7.23, 8.87], [-5.23, 12.43, 10.27], [1.05, 2.13, 10.02], [1.05, 6.13, 12.09], [-5.23, 8.63, 12.14], [1.05, 3.25, 13.3], [-5.23, 12.55, 14.1], [1.05, 7.17, 15.26], [-5.23, 9.66, 15.32], [-5.23, 13.61, 17.27], [1.05, 3.22, 17.32], [-5.23, 8.6, 18.48], [1.05, 7.2, 19.28], [-5.23, 12.58, 20.44], [1.05, 2.18, 20.5], [1.05, 6.13, 22.45], [-5.23, 8.63, 22.5], [1.05, 3.25, 23.66], [-5.23, 12.55, 24.46], [1.05, 7.17, 25.62], [-5.23, 9.66, 25.68], [-5.18, 13.55, 27.58], [1.02, 3.36, 27.51], [-5.32, 8.29, 28.57], [1.3, 6.91, 29.44], [2.07, 3.95, 31.91], [0.65, 1.53, 29.99], [-1.04, 5.45, 7.33], [-3.14, 3.26, 6.74], [3.14, 8.5, 7.96], [-3.14, 7.23, 8.87], [-1.04, 4.53, 10.27], [1.05, 10.03, 10.02], [-3.14, 6.13, 12.09], [3.14, 8.63, 12.14], [-3.14, 3.25, 13.3], [-1.05, 4.65, 14.1], [-3.14, 7.17, 15.26], [-1.05, 1.76, 15.32], [-1.05, 5.71, 17.27], [-3.14, 3.22, 17.32], [3.14, 8.6, 18.48], [-3.14, 7.2, 19.28], [-1.05, 4.68, 20.44], [1.05, 10.08, 20.5], [-3.14, 6.13, 22.45], [3.14, 8.63, 22.5], [-3.14, 3.25, 23.66], [-1.05, 4.65, 24.46], [-3.14, 7.17, 25.62], [-1.05, 1.76, 25.68], [-1.07, 5.77, 27.84], [-3.11, 3.01, 27.79], [3.48, 6.8, 30.49], [-3.65, 6.86, 29.63], [-1.47, 4.21, 30.73], [1.16, 9.18, 31.21], [1.12, 6.9, 44.46], [2.24, 8.89, 44.27], [-0.66, 8.12, 43.5], [3.93, 7.67, 42.97], [1.68, 7.06, 42.28], [-0.61, 6.44, 41.7], [-1.02, 1.25, 41.21], [0.2, 8.35, 40.33], [2.32, 7.23, 39.88], [-1.25, 6.27, 39.23], [1.04, 6.88, 38.56], [2.29, 8.91, 38.14], [-0.65, 8.13, 37.24], [3.97, 7.67, 36.8], [1.66, 7.04, 36.18], [-0.61, 6.43, 35.47], [-1.05, 1.24, 35.08], [0.2, 8.32, 34.23], [2.29, 7.23, 33.95], [-1.46, 6.16, 32.89], [0.28, 10.06, 44.46], [-2.78, 4.16, 44.27], [-1.49, 11.28, 43.5], [-1.09, 2.93, 42.97], [0.84, 10.22, 42.28], [-1.45, 9.6, 41.7], [-1.86, 4.41, 41.21], [-0.63, 11.51, 40.33], [1.48, 10.39, 39.88], [-2.09, 9.43, 39.23], [0.2, 10.04, 38.56], [-2.73, 4.18, 38.14], [-1.48, 11.29, 37.21], [-1.05, 2.93, 36.82], [0.82, 10.21, 36.17], [-1.42, 9.61, 35.44], [-1.86, 4.38, 35.07], [-0.58, 11.53, 34.12], [1.53, 10.37, 33.95], [-2.0, 9.32, 32.95], [-4.74, 5.32, 44.46], [-3.61, 7.31, 44.27], [-6.51, 6.54, 43.5], [-1.93, 6.09, 42.97], [-4.18, 5.48, 42.28], [-2.28, 12.76, 41.7], [-2.7, 7.57, 41.21], [-5.65, 6.77, 40.33], [-3.54, 5.65, 39.88], [-2.93, 12.58, 39.23], [-4.82, 5.3, 38.56], [-3.57, 7.34, 38.13], [-6.5, 6.54, 37.21], [-1.89, 6.09, 36.81], [-4.19, 5.47, 36.15], [-2.26, 12.78, 35.37], [-2.69, 7.57, 35.06], [-5.59, 6.81, 34.12], [-3.45, 5.68, 33.96], [-3.0, 12.68, 32.88], [-5.57, 8.48, 44.46], [-4.45, 10.47, 44.27], [-7.35, 9.7, 43.5], [-2.76, 9.24, 42.97], [-5.02, 8.64, 42.28], [-7.3, 8.02, 41.7], [-3.53, 10.73, 41.21], [-6.49, 9.93, 40.33], [-4.38, 8.81, 39.88], [-7.95, 7.85, 39.23], [-5.66, 8.46, 38.56], [-4.4, 10.5, 38.12], [-7.33, 9.7, 37.23], [-2.73, 9.27, 36.79], [-5.02, 8.65, 36.15], [-7.29, 8.02, 35.4], [-3.5, 10.74, 34.98], [-6.5, 9.91, 34.14], [-4.31, 8.84, 33.95], [-8.27, 7.88, 32.88], [1.96, 3.74, 44.46], [-5.29, 13.63, 44.27], [0.18, 4.96, 43.5], [-3.6, 12.4, 42.97], [-5.85, 11.8, 42.28], [0.23, 3.28, 41.7], [-4.37, 13.89, 41.21], [1.04, 5.19, 40.33], [-5.21, 11.97, 39.88], [-0.42, 3.11, 39.23], [1.87, 3.73, 38.56], [-5.23, 13.65, 38.12], [0.2, 4.95, 37.24], [-3.56, 12.42, 36.76], [-5.86, 11.78, 36.1], [0.24, 3.27, 35.43], [-4.37, 13.92, 35.01], [1.0, 5.21, 34.2], [-5.12, 11.99, 33.87], [-0.53, 3.03, 32.98]], "relaxed_positions_A": [[-5.22, 5.45, 7.33], [-3.14, 11.15, 6.74], [-1.05, 8.5, 7.96], [-7.32, 7.23, 8.87], [-1.04, 12.43, 10.27], [-3.14, 10.03, 10.02], [-3.14, 14.03, 12.09], [-1.05, 8.63, 12.14], [-3.14, 11.15, 13.3], [-1.05, 12.55, 14.1], [-7.32, 7.17, 15.26], [-1.05, 9.66, 15.32], [-5.23, 5.71, 17.27], [-3.14, 11.12, 17.32], [-1.05, 8.6, 18.48], [-7.32, 7.2, 19.28], [-1.05, 12.58, 20.44], [-3.14, 10.08, 20.5], [-3.14, 14.03, 22.45], [-1.05, 8.63, 22.5], [-3.14, 11.15, 23.66], [-1.05, 12.55, 24.46], [-7.32, 7.17, 25.62], [-1.05, 9.66, 25.68], [-5.24, 5.61, 27.58], [-3.11, 11.09, 27.64], [-1.61, 7.8, 30.65], [-5.65, 8.2, 32.09], [-1.05, 11.52, 31.23], [-3.92, 10.1, 30.64], [-5.22, 13.35, 7.33], [1.05, 3.26, 6.74], [-5.23, 8.5, 7.96], [1.05, 7.23, 8.87], [-5.23, 12.43, 10.27], [1.05, 2.13, 10.02], [1.05, 6.13, 12.09], [-5.23, 8.63, 12.14], [1.05, 3.25, 13.3], [-5.23, 12.55, 14.1], [1.05, 7.17, 15.26], [-5.23, 9.66, 15.32], [-5.23, 13.61, 17.27], [1.05, 3.22, 17.32], [-5.23, 8.6, 18.48], [1.05, 7.2, 19.28], [-5.23, 12.58, 20.44], [1.05, 2.18, 20.5], [1.05, 6.13, 22.45], [-5.23, 8.63, 22.5], [1.05, 3.25, 23.66], [-5.23, 12.55, 24.46], [1.05, 7.17, 25.62], [-5.23, 9.66, 25.68], [-5.11, 13.55, 27.63], [1.02, 3.41, 27.57], [-5.23, 8.4, 28.53], [2.86, 7.16, 30.24], [1.96, 3.95, 31.82], [0.75, 1.47, 30.07], [-1.04, 5.45, 7.33], [-3.14, 3.26, 6.74], [3.14, 8.5, 7.96], [-3.14, 7.23, 8.87], [-1.04, 4.53, 10.27], [1.05, 10.03, 10.02], [-3.14, 6.13, 12.09], [3.14, 8.63, 12.14], [-3.14, 3.25, 13.3], [-1.05, 4.65, 14.1], [-3.14, 7.17, 15.26], [-1.05, 1.76, 15.32], [-1.05, 5.71, 17.27], [-3.14, 3.22, 17.32], [3.14, 8.6, 18.48], [-3.14, 7.2, 19.28], [-1.05, 4.68, 20.44], [1.05, 10.08, 20.5], [-3.14, 6.13, 22.45], [3.14, 8.63, 22.5], [-3.14, 3.25, 23.66], [-1.05, 4.65, 24.46], [-3.14, 7.17, 25.62], [-1.05, 1.76, 25.68], [-1.23, 5.74, 27.78], [-3.15, 3.02, 27.73], [4.86, 5.81, 30.43], [-3.7, 6.88, 29.71], [-1.53, 4.25, 30.62], [1.19, 9.24, 31.32], [1.12, 6.86, 44.4], [2.24, 8.85, 44.21], [-0.66, 8.07, 43.44], [3.93, 7.62, 42.91], [1.68, 7.01, 42.22], [-0.61, 6.39, 41.64], [-1.02, 1.2, 41.15], [0.2, 8.3, 40.27], [2.32, 7.18, 39.83], [-1.25, 6.22, 39.17], [1.04, 6.84, 38.5], [2.3, 8.87, 38.08], [-0.64, 8.08, 37.2], [3.97, 7.63, 36.73], [1.66, 7.01, 36.09], [-0.63, 6.38, 35.42], [-1.02, 1.2, 34.94], [0.17, 8.26, 34.19], [2.34, 7.22, 33.83], [-1.49, 6.19, 32.8], [0.28, 10.01, 44.4], [-2.78, 4.11, 44.21], [-1.49, 11.23, 43.44], [-1.09, 2.88, 42.91], [0.84, 10.17, 42.22], [-1.45, 9.55, 41.64], [-1.86, 4.36, 41.15], [-0.63, 11.46, 40.27], [1.48, 10.34, 39.83], [-2.09, 9.38, 39.17], [0.2, 10.0, 38.5], [-2.72, 4.13, 38.08], [-1.48, 11.24, 37.17], [-1.05, 2.87, 36.75], [0.82, 10.16, 36.1], [-1.44, 9.57, 35.37], [-1.86, 4.36, 35.03], [-0.58, 11.48, 34.05], [1.53, 10.31, 33.85], [-1.94, 9.25, 32.87], [-4.74, 5.28, 44.4], [-3.61, 7.27, 44.21], [-6.51, 6.49, 43.44], [-1.93, 6.04, 42.91], [-4.18, 5.43, 42.22], [-2.28, 12.71, 41.64], [-2.7, 7.52, 41.15], [-5.65, 6.72, 40.27], [-3.54, 5.6, 39.83], [-2.93, 12.54, 39.17], [-4.82, 5.26, 38.5], [-3.57, 7.3, 38.07], [-6.49, 6.5, 37.16], [-1.89, 6.05, 36.76], [-4.2, 5.41, 36.1], [-2.28, 12.69, 35.35], [-2.69, 7.53, 35.0], [-5.66, 6.67, 34.13], [-3.45, 5.67, 33.88], [-2.98, 12.65, 32.87], [-5.57, 8.43, 44.4], [-4.45, 10.43, 44.21], [-7.35, 9.65, 43.44], [-2.76, 9.2, 42.91], [-5.02, 8.59, 42.22], [-7.3, 7.97, 41.64], [-3.53, 10.68, 41.15], [-6.49, 9.88, 40.27], [-4.38, 8.76, 39.83], [-7.95, 7.8, 39.17], [-5.66, 8.42, 38.5], [-4.4, 10.45, 38.05], [-7.32, 9.66, 37.15], [-2.74, 9.21, 36.73], [-5.04, 8.59, 36.02], [-7.29, 7.97, 35.35], [-3.52, 10.67, 34.91], [-6.54, 9.87, 34.02], [-4.3, 8.77, 33.67], [-8.2, 7.48, 32.67], [1.96, 3.7, 44.4], [-5.29, 13.58, 44.21], [0.18, 4.91, 43.44], [-3.6, 12.36, 42.91], [-5.85, 11.75, 42.22], [0.23, 3.23, 41.64], [-4.37, 13.84, 41.15], [1.04, 5.14, 40.27], [-5.21, 11.92, 39.83], [-0.42, 3.06, 39.17], [1.87, 3.68, 38.5], [-5.23, 13.6, 38.06], [0.2, 4.92, 37.18], [-3.58, 12.35, 36.71], [-5.88, 11.74, 36.03], [0.22, 3.24, 35.34], [-4.37, 13.85, 34.97], [0.97, 5.21, 34.11], [-5.13, 11.91, 33.77], [-0.62, 3.18, 32.93]], "largest_force_eV_per_A": 0.076}, "notes_on_the_results": {"warnings": ["The Fermi level has reached r²SCAN's own conduction band, whose carriers hold it back, so the barriers are less sure. The edges are read just behind the relaxed atoms.", "A negative barrier's size isn't reliable, since the edges were corrected after the charge had settled, and the k-mesh misses the band's extremum. It means that there is little or no barrier, and that the other is about the gap.", "The joined cell has rearranged, moving an atom of As in LaAsTe by 3.6 Å, and another search could end elsewhere.", "The crystals have begun to react or mix, and the values include that. These atoms have lost at least half of their shortest bonds to their own crystal, and are bonded to the other: 3 As of LaAsTe (from As to Ta) and 1 As of LaAsTe (from As to B)."]}, "run_times": ["structure search with the learned potential PET-MAD and D3 (190 atoms): 472 s on 16 vCPUs (AMD EPYC).", "r²SCAN+rVV10 potentials and edges of a bulk crystal in our DFT code (12 atoms): 10 s on 16 vCPUs (Intel Xeon).", "HSE06 band edges of a bulk crystal in our DFT code (12 atoms): 24 s on 16 vCPUs (AMD EPYC).", "r²SCAN+rVV10 relaxation of a slab in our DFT code, 7 runs (90 to 190 atoms): 169 to 1,900 s each on 16 vCPUs (Intel Xeon).", "r²SCAN+rVV10 single point of a slab in our DFT code, 3 runs (190 atoms): 305 to 529 s each on 60 vCPUs (AMD EPYC, Intel Xeon).", "r²SCAN+rVV10 single point of a slab in our DFT code, 4 runs (90 to 100 atoms): 104 to 775 s each on 16 vCPUs (Intel Xeon)."]}